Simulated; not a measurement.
{"subject": "Diffusion of Mo's own atoms along the metastable form of the coincidence interface of Mo(110) with two sheets of graphene", "series": ["Solutes and the host's own atoms diffusing along the metastable form of the coincidence interface of Mo(110) with two sheets of graphene, in which the moving element changes", "Diffusion of the host's own atoms along interfaces of Mo (bcc), in which the liner or cap changes"], "method": "Plane-wave PAW r²SCAN+rVV10, at a cutoff of 450 eV, with no spin–orbit coupling, zero-point energy, tunnelling or entropy. The periodic cell has 184 sites and one defect, 10.4 Å from its images. Its size is fixed, as are the atoms at its second interface, 13.3 Å away through the Mo and 5.8 Å on the other side. The sheets were kept from sliding as a whole. The perfect crystal's cell has 128 sites, and meshes that are about as dense. A learned potential proposed the defect's forms and the hops between them, some of several atoms at once, from 4.5 Å into the Mo, where heights are negative, to 1.0 Å beyond the interface. An optimiser of ours then relaxed on r²SCAN+rVV10's forces the forms that might be lowest, and the forms and saddles of the lowest routes, aiming at 0.03 eV/Å, on 4 k-points and with a Gaussian smearing of 0.25 eV. Those runs had no spin. Hops in which atoms pass from site to site in a ring round the cell were left out. Each relaxed hop was traced from end to end, in steps that move no atom by more than about 1 Å, so a short one may have no points but its ends and its top. No frequencies were calculated. Each energy is a single point on 27 k-points, with a search for lower electronic states, extrapolated from a smearing of 0.15 eV. There the program solves a few k-points and interpolates to the rest, and the search's trials take a coarser mesh. The other methods are such single points on r²SCAN+rVV10's deciding structures, on 27 k-points, scaled to their own volume of Mo: rev-vdW-DF2 (390 eV, lengths × 1.0015) and RPBE+D4 (390 eV, lengths × 0.9959). Lengths, charges and moments are r²SCAN+rVV10's. A route is a chain of hops that carries the defect on without end, at least partly along the named direction, and its migration barrier is its highest point over that defect's lowest form. An activation energy adds the cost of forming that defect, with the host's atoms taken from or given to the perfect crystal.", "known_errors": "In random cases without a gap, a second search, twice as hard and on another potential, changed the easiest direction's value by 0.03 eV on average (2% of the mean value), and by over 0.1 eV in 4 of 32, and the other direction's by 0.02 eV on average (1% of the mean value), and by over 0.1 eV in 3 of 32. In tests, mostly of metals' grain boundaries, a new search in a cell of about twice the area changed the easiest direction's value by 0.15 eV on average (8% of the mean value), and by over 0.1 eV in 7 of 12, and the other direction's by 0.13 eV on average (6% of the mean value), and by over 0.1 eV in 3 of 11. One ordered boundary or interface at 0 K isn't a real one, which is more disordered and has many routes.", "lab_check": "This sort missed its lab check, of activation energies along wires' interfaces. Differences between liners or caps were off by 0.39 eV, or 128% of their measured size. Real liners and caps are often amorphous, and ours are crystals.", "clean_interface": {"method": "r²SCAN+rVV10", "surface_cells_of_wire_and_partner": [16, 22], "angle_between_their_shortest_lattice_vectors_deg": 6.2, "wire_strain_percent": 0, "partner_principal_strains_percent": [-0.1, -2.6], "wire_thickness_A": 13.3, "partner_thickness_A": 5.8, "wire_atoms_in_a_full_layer": 16, "wire_atoms_added_at_the_interface": 0, "wires_outer_layers": [{"atoms": 16, "spacing_from_the_partners_first_layer_A": 2.36}], "pairs_across_the_interface": {"Mo-C": {"shortest_A": 2.25, "within_2.76_A": {"pairs_per_nm2": 39.4, "mean_A": 2.5}}}, "work_of_separation_J_m2": 0.97, "work_of_parting_one_layer_within_the_wire_J_m2": 6.69, "found_by": "learned potentials' searches over translations and the number of the wire's atoms, with the lowest forms relaxed in r²SCAN+rVV10. The orientation and termination were chosen, and the interface was kept sharp."}, "doubts": ["Some of these results are doubtful; see the notes after them."], "in_the_perfect_crystal": [{"defect": "the Mo vacancy", "searched": {"PET-MAD": {"starts": 5, "forms": 1, "paths": 2}, "r²SCAN+rVV10": {"forms": 1, "paths": 1}}, "forms": [{"form": "A", "emptiest_Mo_site_before_it_was_emptied": {"neighbours_A": {"Mo": [2.72, 2.72, 2.72, 2.72, 2.72, 2.72, 2.72, 2.72, 3.14, 3.14, 3.14, 3.14, 3.14, 3.14]}, "next_atom_beyond_those_A": 4.45, "Voronoi_volume_A3": 15.5}, "nearest_atom_to_that_site_now_A": 2.7, "over_the_lowest_form_eV": {"r²SCAN+rVV10": 0.0}}], "formation_energy_eV": {"r²SCAN+rVV10": 3.21, "rev-vdW-DF2": 2.86, "RPBE+D4": 3.4}, "main_hops": [{"hop": 1, "between_forms": ["A", "A"], "atoms_that_move_A": [["Mo", 2.69]], "Mo_at_the_top": {"neighbours_A": {"Mo": [2.65, 2.66, 2.66, 2.66, 2.66, 2.66]}, "next_atom_beyond_those_A": 3.36, "Voronoi_volume_A3": 19.2, "Bader_charge_e": 0.13}, "top_over_its_two_ends_eV": {"r²SCAN+rVV10": [1.36, 1.36]}, "top_over_the_lowest_form_eV": {"r²SCAN+rVV10": 1.36}}], "lowest_route_in_any_direction": {"hops_in_a_repeat": 1, "repeat_A": 2.72, "highest_hop": 1, "migration_barrier_eV": {"r²SCAN+rVV10": 1.36, "rev-vdW-DF2": 1.19, "RPBE+D4": 1.16}}}, {"defect": "the Mo interstitial", "searched": {"PET-MAD": {"starts": 39, "forms": 3, "paths": 276}, "r²SCAN+rVV10": {"forms": 3, "paths": 7, "further_tops_looked_at": 23}}, "forms": [{"form": "A", "Mo_atom_farthest_off_a_site": {"neighbours_A": {"Mo": [2.21, 2.27, 2.48, 2.62, 2.62, 2.76, 2.77]}, "next_atom_beyond_those_A": 3.03, "Voronoi_volume_A3": 13.8, "from_the_nearest_Mo_site_A": 1.11, "Bader_charge_e": -0.23}, "host_atoms_well_off_their_sites": 2, "over_the_lowest_form_eV": {"r²SCAN+rVV10": 0.0}}, {"form": "B", "Mo_atom_farthest_off_a_site": {"neighbours_A": {"Mo": [2.21, 2.27, 2.49, 2.62, 2.63, 2.76, 2.77]}, "next_atom_beyond_those_A": 3.02, "Voronoi_volume_A3": 13.8, "from_the_nearest_Mo_site_A": 1.11, "Bader_charge_e": -0.23}, "host_atoms_well_off_their_sites": 2, "over_the_lowest_form_eV": {"r²SCAN+rVV10": 0.0}}, {"form": "C", "Mo_atom_farthest_off_a_site": {"neighbours_A": {"Mo": [2.21, 2.27, 2.48, 2.62, 2.63, 2.76, 2.77]}, "next_atom_beyond_those_A": 3.02, "Voronoi_volume_A3": 13.8, "from_the_nearest_Mo_site_A": 1.11, "Bader_charge_e": -0.23}, "host_atoms_well_off_their_sites": 2, "over_the_lowest_form_eV": {"r²SCAN+rVV10": 0.0}}], "formation_energy_eV": {"r²SCAN+rVV10": 8.1, "rev-vdW-DF2": 7.53, "RPBE+D4": 7.99}, "main_hops": [{"hop": 1, "between_forms": ["B", "C"], "atoms_that_move_A": [["Mo", 0.93]], "Mo_at_the_top": {"neighbours_A": {"Mo": [2.25, 2.25, 2.54, 2.54, 2.69, 2.69, 2.84, 2.84]}, "next_atom_beyond_those_A": 3.26, "Voronoi_volume_A3": 13.8, "Bader_charge_e": -0.26}, "top_over_its_two_ends_eV": {"r²SCAN+rVV10": [0.07, 0.07]}, "top_over_the_lowest_form_eV": {"r²SCAN+rVV10": 0.07}}], "lowest_route_in_any_direction": {"hops_in_a_repeat": 2, "repeat_A": 5.44, "highest_hop": 1, "migration_barrier_eV": {"r²SCAN+rVV10": 0.07, "rev-vdW-DF2": 0.05, "RPBE+D4": 0.05}}}], "at_the_interface": [{"defect": "the Mo vacancy", "searched": {"PET-MAD": {"starts": 64, "paths": 192}, "r²SCAN+rVV10": {"paths": 6, "further_tops_looked_at": 17}}, "formation_energy_eV": {"r²SCAN+rVV10": 0.63, "rev-vdW-DF2": 0.65, "RPBE+D4": 0.92}, "main_hops": [{"hop": 1, "between_forms": ["F", "B"], "atoms_that_move_A": [["Mo", 2.88]], "Mo_at_the_top": {"height_A": -1.2, "neighbours_A": {"C": [2.42, 2.69, 2.77, 2.9], "Mo": [2.56, 2.61, 2.67, 2.77, 3.1]}, "next_atom_beyond_those_A": 3.18, "Voronoi_volume_A3": 18.2, "Bader_charge_e": 0.27}, "top_over_its_two_ends_eV": {"r²SCAN+rVV10": [1.19, 1.63]}, "top_over_the_lowest_form_eV": {"r²SCAN+rVV10": 1.65}}, {"hop": 2, "between_forms": ["C", "G"], "atoms_that_move_A": [["Mo", 2.67]], "Mo_at_the_top": {"height_A": -1.26, "neighbours_A": {"C": [2.28, 2.4, 2.65, 2.83, 2.92], "Mo": [2.6, 2.62, 2.64, 2.7]}, "next_atom_beyond_those_A": 3.13, "Voronoi_volume_A3": 17.0, "Bader_charge_e": 0.36}, "top_over_its_two_ends_eV": {"r²SCAN+rVV10": [1.38, 1.2]}, "top_over_the_lowest_form_eV": {"r²SCAN+rVV10": 1.66}}, {"hop": 3, "between_forms": ["A", "C"], "atoms_that_move_A": [["Mo", 2.7]], "Mo_at_the_top": {"height_A": -1.21, "neighbours_A": {"C": [2.39, 2.52, 2.71, 2.97, 3.06], "Mo": [2.6, 2.63, 2.67, 2.69]}, "next_atom_beyond_those_A": 3.23, "Voronoi_volume_A3": 18.1, "Bader_charge_e": 0.29}, "top_over_its_two_ends_eV": {"r²SCAN+rVV10": [1.68, 1.4]}, "top_over_the_lowest_form_eV": {"r²SCAN+rVV10": 1.68}}, {"hop": 4, "between_forms": ["F", "E"], "atoms_that_move_A": [["Mo", 2.71]], "Mo_at_the_top": {"height_A": -1.3, "neighbours_A": {"C": [2.29, 2.36, 2.58, 2.74], "Mo": [2.52, 2.66, 2.66, 2.69]}, "next_atom_beyond_those_A": 3.08, "Voronoi_volume_A3": 16.4, "Bader_charge_e": 0.37}, "top_over_its_two_ends_eV": {"r²SCAN+rVV10": [1.22, 1.23]}, "top_over_the_lowest_form_eV": {"r²SCAN+rVV10": 1.68}}], "lowest_route_along_[-111]": {"hops_in_a_repeat": 6, "repeat_A": {"[-111]": 1.81, "[1-12]": 10.27}, "highest_hop": 4, "migration_barrier_eV": {"r²SCAN+rVV10": 1.68, "rev-vdW-DF2": 1.51, "RPBE+D4": 1.61}}, "lowest_route_along_[1-12]": {"hops_in_a_repeat": 6, "repeat_A": {"[-111]": 1.81, "[1-12]": 10.27}, "highest_hop": 4, "migration_barrier_eV": {"r²SCAN+rVV10": 1.68, "rev-vdW-DF2": 1.51, "RPBE+D4": 1.61}}}, {"defect": "the Mo interstitial", "searched": {"PET-MAD": {"starts": 284, "paths": 359}, "r²SCAN+rVV10": {"paths": 7, "further_tops_looked_at": 12}}, "formation_energy_eV": {"r²SCAN+rVV10": 3.2, "rev-vdW-DF2": 2.96, "RPBE+D4": 3.15}, "main_hops": [{"hop": 1, "between_forms": ["G", "D"], "atoms_that_move_A": [["Mo", 1.28], ["Mo", 1.26], ["Mo", 0.87]], "Mo_at_the_top": {"height_A": -1.52, "neighbours_A": {"Mo": [2.34, 2.38, 2.42, 2.62, 2.64, 2.85, 2.9, 2.99]}, "next_atom_beyond_those_A": 3.29, "Voronoi_volume_A3": 15.0, "Bader_charge_e": -0.04}, "top_over_its_two_ends_eV": {"r²SCAN+rVV10": [0.17, 0.36]}, "top_over_the_lowest_form_eV": {"r²SCAN+rVV10": 0.66}}, {"hop": 2, "between_forms": ["J", "K"], "atoms_that_move_A": [["Mo", 0.59]], "Mo_at_the_top": {"height_A": -0.67, "neighbours_A": {"C": [2.31, 2.39, 2.4, 2.56, 2.81, 2.92], "Mo": [2.68, 2.71, 2.82, 2.83]}, "next_atom_beyond_those_A": 3.09, "Voronoi_volume_A3": 15.5, "Bader_charge_e": 0.35}, "top": "Its higher end, as no barrier was found between the two.", "top_over_its_two_ends_eV": {"r²SCAN+rVV10": [0.16, 0.0]}, "top_over_the_lowest_form_eV": {"r²SCAN+rVV10": 0.77}}, {"hop": 3, "between_forms": ["A", "K"], "atoms_that_move_A": [["Mo", 1.12], ["Mo", 1.11]], "Mo_at_the_top": {"height_A": -0.15, "neighbours_A": {"C": [2.18, 2.25, 2.47, 2.51, 2.68], "Mo": [2.33, 2.52, 2.59, 2.6]}, "next_atom_beyond_those_A": 2.82, "Voronoi_volume_A3": 13.3, "Bader_charge_e": 0.31}, "top_over_its_two_ends_eV": {"r²SCAN+rVV10": [0.81, 0.04]}, "top_over_the_lowest_form_eV": {"r²SCAN+rVV10": 0.81}}, {"hop": 4, "between_forms": ["J", "G"], "atoms_that_move_A": [["Mo", 1.26], ["Mo", 1.25], ["Mo", 0.88]], "Mo_at_the_top": {"height_A": -0.94, "neighbours_A": {"C": [2.45, 2.52, 2.56, 2.97, 2.99], "Mo": [2.5, 2.55, 2.64, 2.88, 2.97, 2.99, 3.08]}, "next_atom_beyond_those_A": 3.15, "Voronoi_volume_A3": 15.2, "Bader_charge_e": 0.21}, "top_over_its_two_ends_eV": {"r²SCAN+rVV10": [0.3, 0.41]}, "top_over_the_lowest_form_eV": {"r²SCAN+rVV10": 0.91}}], "lowest_route_along_[-111]": {"hops_in_a_repeat": 5, "repeat_A": {"[-111]": 1.82, "[1-12]": 10.27}, "highest_hop": 4}, "lowest_route_along_[1-12]": {"hops_in_a_repeat": 5, "repeat_A": {"[-111]": 1.82, "[1-12]": 10.27}, "highest_hop": 4}}], "result": {"in the perfect crystal": {"carried_in_r²SCAN+rVV10_by": "the Mo vacancy", "activation_energy_eV": {"r²SCAN+rVV10": 4.57, "rev-vdW-DF2": 4.05, "RPBE+D4": 4.55}}, "along [-111]": {"carried_in_r²SCAN+rVV10_by": "the Mo vacancy", "activation_energy_eV": {"r²SCAN+rVV10": 2.32, "rev-vdW-DF2": 2.16, "RPBE+D4": 2.52}}, "along [1-12]": {"carried_in_r²SCAN+rVV10_by": "the Mo vacancy", "activation_energy_eV": {"r²SCAN+rVV10": 2.32, "rev-vdW-DF2": 2.16, "RPBE+D4": 2.52}}, "easiest_direction_less_the_perfect_crystal_eV": {"r²SCAN+rVV10": -2.25, "rev-vdW-DF2": -1.89, "RPBE+D4": -2.03}, "log10_rates": {"about": "The common logarithm of (kT/h) exp(−E/kT), per second, with that activation energy as E. The prefactor is assumed, and entropies and correlation are left out, so it may be off by a few powers of ten.", "at_100_C": {"perfect crystal": {"r²SCAN+rVV10": -48.8, "rev-vdW-DF2": -41.8, "RPBE+D4": -48.6, "spread": 7.0}}, "at_400_C": {"perfect crystal": {"r²SCAN+rVV10": -21.1, "rev-vdW-DF2": -17.2, "RPBE+D4": -20.9, "spread": 3.9}}}}, "structures": {"of": "the Mo vacancy, at the interface, relaxed in r²SCAN+rVV10", "cell_A": [[1.8149, 10.2666, 0.0], [-9.9819, 5.1333, 0.0], [1.5075, -0.8407, 19.092]], "interface_at_z_A": 9.55, "symbols": "C C C C C C C C C C C C C C C C C C C C C C C C C C C C C C C C C C C C C C C C C C C C Mo Mo Mo Mo Mo Mo Mo Mo Mo Mo Mo Mo Mo Mo Mo Mo C C C C C C C C C C C C C C C C C C C C C C C C C C C C C C C C C C C C C C C C C C C C Mo Mo Mo Mo Mo Mo Mo Mo Mo Mo Mo Mo Mo Mo Mo Mo Mo Mo Mo Mo Mo Mo Mo Mo Mo Mo Mo Mo Mo Mo Mo Mo Mo Mo Mo Mo Mo Mo Mo Mo Mo Mo Mo Mo Mo Mo Mo Mo Mo Mo Mo Mo Mo Mo Mo Mo Mo Mo Mo Mo Mo Mo Mo Mo Mo Mo Mo Mo Mo Mo Mo Mo Mo Mo Mo Mo Mo Mo Mo", "lowest_form_A": [[-6.46, 11.75, 13.6], [-5.5, 10.75, 13.44], [-4.11, 11.04, 13.48], [-3.15, 10.04, 13.64], [-1.8, 10.33, 14.01], [-0.81, 9.35, 14.14], [0.59, 9.65, 14.22], [1.58, 8.65, 14.14], [-5.89, 9.42, 13.6], [-4.92, 8.42, 13.59], [-3.55, 8.72, 13.62], [-2.59, 7.72, 13.9], [-1.21, 8.01, 14.1], [-0.22, 7.02, 14.18], [1.18, 7.31, 14.11], [2.16, 6.32, 13.94], [-7.63, 7.79, 14.15], [-6.66, 6.78, 14.03], [-5.31, 7.11, 13.86], [-4.35, 6.09, 13.98], [-2.99, 6.4, 14.01], [-2.02, 5.38, 14.21], [-0.62, 5.68, 14.28], [0.38, 4.68, 14.21], [1.77, 4.99, 14.09], [-7.23, 9.13, 13.97], [-7.07, 5.44, 14.02], [-6.11, 4.42, 13.92], [-4.76, 4.75, 14.05], [-3.8, 3.74, 14.2], [-2.41, 4.06, 14.2], [-1.42, 3.05, 14.32], [-0.02, 3.34, 14.31], [0.97, 2.34, 14.2], [-4.69, 13.37, 13.67], [-3.72, 12.37, 13.69], [-4.2, 2.4, 14.05], [-1.4, 11.67, 14.18], [-1.82, 1.72, 14.25], [-0.82, 0.72, 14.33], [0.57, 1.01, 14.24], [-8.44, 5.13, 14.06], [-7.02, 14.07, 13.96], [-6.06, 13.08, 13.66], [-5.26, 4.51, 16.37], [-6.19, 7.1, 16.36], [-1.63, 1.92, 16.48], [-2.52, 4.49, 16.45], [-3.46, 7.07, 16.37], [-4.36, 9.66, 16.45], [-5.26, 12.22, 16.44], [-7.99, 4.55, 16.38], [1.06, 1.99, 16.45], [0.18, 4.54, 16.46], [-0.74, 7.1, 16.45], [-1.67, 9.67, 16.42], [-2.56, 12.25, 16.39], [-7.07, 9.63, 16.37], [2.01, 7.07, 16.4], [1.08, 9.63, 16.46], [-7.14, 12.79, 10.64], [-7.52, 11.46, 10.61], [-4.76, 12.07, 10.53], [-5.14, 10.74, 10.46], [-2.39, 11.38, 10.62], [-2.78, 10.03, 10.65], [-0.06, 10.69, 11.01], [-0.45, 9.36, 11.08], [-6.54, 10.46, 10.43], [-6.93, 9.12, 10.51], [-4.15, 9.74, 10.58], [-4.55, 8.42, 10.58], [-1.81, 9.04, 10.89], [-2.21, 7.71, 10.87], [0.52, 8.34, 11.06], [0.12, 7.02, 10.84], [-8.31, 8.81, 10.54], [1.27, 2.33, 10.6], [-5.94, 8.11, 10.46], [-6.34, 6.78, 10.56], [-3.57, 7.41, 10.69], [-3.98, 6.09, 10.56], [-1.24, 6.7, 10.76], [-1.65, 5.41, 10.38], [1.09, 6.02, 10.58], [0.69, 4.67, 10.55], [-7.74, 6.48, 10.61], [-8.16, 5.14, 10.65], [-5.37, 5.78, 10.54], [-5.77, 4.44, 10.56], [-3.01, 5.09, 10.36], [-3.44, 3.75, 10.25], [-0.67, 4.38, 10.32], [-1.08, 3.04, 10.42], [-7.16, 4.14, 10.59], [-5.75, 13.08, 10.51], [-4.79, 3.45, 10.53], [-3.38, 12.37, 10.48], [-2.44, 2.72, 10.38], [-1.02, 11.68, 10.68], [-0.11, 2.02, 10.63], [-0.51, 0.72, 10.95], [2.28, 9.98, 10.95], [1.88, 8.65, 10.94], [-6.18, 3.24, 18.56], [-7.08, 5.8, 18.56], [-0.75, 10.92, 18.6], [-3.47, 3.23, 18.6], [-4.36, 5.81, 18.56], [-5.25, 8.37, 18.56], [-6.17, 10.95, 18.57], [2.9, 8.37, 18.59], [0.19, 0.67, 18.63], [-0.72, 3.24, 18.64], [-1.63, 5.8, 18.62], [-2.54, 8.35, 18.59], [-3.46, 10.92, 18.58], [2.02, 3.24, 18.59], [1.11, 5.81, 18.59], [0.18, 8.36, 18.59], [-6.76, 13.05, 1.71], [-9.48, 5.35, 1.72], [-3.13, 10.48, 1.72], [-4.04, 13.05, 1.73], [-6.77, 5.36, 1.71], [-7.67, 7.92, 1.71], [-8.58, 10.49, 1.72], [0.5, 7.93, 1.72], [-0.42, 10.49, 1.73], [-3.13, 2.79, 1.74], [-4.05, 5.35, 1.72], [-4.96, 7.92, 1.72], [-5.86, 10.49, 1.71], [-0.4, 2.79, 1.73], [-1.31, 5.35, 1.74], [-2.22, 7.91, 1.73], [-7.67, 11.77, 3.94], [1.41, 9.2, 3.94], [-4.03, 9.19, 3.93], [-4.93, 11.76, 3.93], [-7.67, 4.07, 3.94], [-8.58, 6.64, 3.95], [0.51, 4.06, 3.95], [-0.41, 6.62, 3.96], [-1.3, 9.19, 3.96], [-2.21, 11.77, 3.96], [-4.94, 4.06, 3.95], [-5.84, 6.62, 3.94], [-6.76, 9.2, 3.94], [-1.3, 1.5, 3.96], [-2.22, 4.06, 3.97], [-3.13, 6.62, 3.94], [1.4, 5.35, 6.17], [0.53, 7.93, 6.19], [-4.92, 7.89, 6.14], [-5.84, 10.47, 6.13], [-6.74, 13.05, 6.14], [0.48, 0.22, 6.19], [-0.44, 2.78, 6.23], [-1.3, 5.35, 6.2], [-2.2, 7.9, 6.17], [-3.12, 10.47, 6.16], [-4.01, 13.05, 6.15], [-6.74, 5.34, 6.16], [-7.67, 7.9, 6.14], [-0.41, 10.47, 6.18], [-3.1, 2.76, 6.21], [-3.98, 5.33, 6.2], [0.57, 4.1, 8.33], [-0.36, 6.7, 8.37], [-5.83, 6.6, 8.29], [-6.74, 9.17, 8.25], [-7.63, 11.76, 8.35], [1.42, 9.22, 8.29], [-1.31, 1.49, 8.54], [-3.09, 6.57, 8.43], [-4.02, 9.14, 8.3], [-4.95, 11.77, 8.3], [-7.65, 4.09, 8.32], [-8.54, 6.65, 8.33], [-1.32, 9.16, 8.3], [-2.24, 11.66, 8.3], [-4.91, 3.99, 8.32]], "top_of_the_easiest_route_A": [[-6.46, 11.75, 13.6], [-5.5, 10.75, 13.44], [-4.11, 11.04, 13.48], [-3.15, 10.04, 13.64], [-1.8, 10.33, 14.01], [-0.81, 9.35, 14.14], [0.59, 9.65, 14.22], [1.58, 8.65, 14.14], [-5.89, 9.42, 13.6], [-4.92, 8.42, 13.59], [-3.55, 8.72, 13.62], [-2.59, 7.72, 13.9], [-1.21, 8.01, 14.1], [-0.22, 7.02, 14.18], [1.18, 7.31, 14.11], [2.16, 6.32, 13.94], [-7.63, 7.79, 14.15], [-6.66, 6.78, 14.03], [-5.31, 7.11, 13.86], [-4.35, 6.09, 13.98], [-2.99, 6.4, 14.01], [-2.02, 5.38, 14.21], [-0.62, 5.68, 14.28], [0.38, 4.68, 14.21], [1.77, 4.99, 14.09], [-7.23, 9.13, 13.97], [-7.07, 5.44, 14.02], [-6.11, 4.42, 13.92], [-4.76, 4.75, 14.05], [-3.8, 3.74, 14.2], [-2.41, 4.06, 14.2], [-1.42, 3.05, 14.32], [-0.02, 3.34, 14.31], [0.97, 2.34, 14.2], [-4.69, 13.37, 13.67], [-3.72, 12.37, 13.69], [-4.2, 2.4, 14.05], [-1.4, 11.67, 14.18], [-1.82, 1.72, 14.25], [-0.82, 0.72, 14.33], [0.57, 1.01, 14.24], [-8.44, 5.13, 14.06], [-7.02, 14.07, 13.96], [-6.06, 13.08, 13.66], [-5.26, 4.51, 16.37], [-6.19, 7.1, 16.36], [-1.63, 1.92, 16.48], [-2.52, 4.49, 16.45], [-3.46, 7.07, 16.37], [-4.36, 9.66, 16.45], [-5.26, 12.22, 16.44], [-7.99, 4.55, 16.38], [1.06, 1.99, 16.45], [0.18, 4.54, 16.46], [-0.74, 7.1, 16.45], [-1.67, 9.67, 16.42], [-2.56, 12.25, 16.39], [-7.07, 9.63, 16.37], [2.01, 7.07, 16.4], [1.08, 9.63, 16.46], [-7.14, 12.78, 10.5], [-7.54, 11.45, 10.53], [-4.76, 12.07, 10.38], [-5.15, 10.74, 10.27], [-2.4, 11.37, 10.43], [-2.79, 10.03, 10.45], [-0.06, 10.69, 10.78], [-0.46, 9.35, 10.7], [-6.56, 10.44, 10.29], [-6.95, 9.11, 10.53], [-4.18, 9.73, 10.5], [-4.57, 8.41, 10.55], [-1.82, 9.04, 10.65], [-2.22, 7.7, 10.75], [0.51, 8.34, 10.76], [0.1, 7.01, 10.77], [-8.32, 8.8, 10.71], [1.26, 2.33, 10.85], [-5.96, 8.11, 10.46], [-6.36, 6.77, 10.58], [-3.59, 7.41, 10.7], [-3.99, 6.08, 10.68], [-1.25, 6.69, 10.87], [-1.65, 5.37, 10.98], [1.07, 6.0, 10.65], [0.68, 4.66, 10.81], [-7.75, 6.47, 10.69], [-8.15, 5.14, 10.69], [-5.38, 5.78, 10.57], [-5.78, 4.44, 10.59], [-3.01, 5.08, 10.78], [-3.41, 3.75, 10.62], [-0.68, 4.36, 11.02], [-1.08, 3.04, 11.07], [-7.17, 4.14, 10.6], [-5.76, 13.08, 10.43], [-4.8, 3.45, 10.56], [-3.38, 12.37, 10.45], [-2.43, 2.74, 10.73], [-1.02, 11.68, 10.61], [-0.11, 2.04, 11.06], [-0.51, 0.71, 10.97], [2.27, 9.97, 10.87], [1.87, 8.65, 10.73], [-6.21, 3.24, 18.57], [-7.1, 5.8, 18.56], [-0.76, 10.93, 18.61], [-3.49, 3.23, 18.6], [-4.37, 5.81, 18.56], [-5.27, 8.38, 18.56], [-6.19, 10.95, 18.57], [2.88, 8.38, 18.59], [0.17, 0.67, 18.63], [-0.74, 3.24, 18.64], [-1.65, 5.8, 18.62], [-2.55, 8.36, 18.59], [-3.48, 10.92, 18.58], [2.0, 3.25, 18.59], [1.09, 5.81, 18.6], [0.16, 8.37, 18.6], [-6.81, 13.06, 1.72], [-9.53, 5.36, 1.73], [-3.17, 10.49, 1.73], [-4.09, 13.06, 1.73], [-6.82, 5.36, 1.72], [-7.71, 7.92, 1.72], [-8.61, 10.5, 1.73], [0.46, 7.93, 1.73], [-0.46, 10.5, 1.74], [-3.17, 2.79, 1.74], [-4.08, 5.36, 1.73], [-5.0, 7.93, 1.71], [-5.9, 10.49, 1.72], [-0.45, 2.79, 1.74], [-1.35, 5.36, 1.74], [-2.26, 7.92, 1.74], [-7.74, 11.78, 3.96], [1.34, 9.21, 3.98], [-4.09, 9.2, 3.93], [-5.01, 11.77, 3.92], [-7.75, 4.09, 3.93], [-8.65, 6.65, 3.96], [0.44, 4.07, 3.97], [-0.47, 6.63, 3.97], [-1.36, 9.2, 3.96], [-2.28, 11.78, 3.97], [-5.0, 4.08, 3.94], [-5.92, 6.64, 3.94], [-6.82, 9.22, 3.95], [-1.38, 1.51, 3.99], [-2.28, 4.05, 3.99], [-3.18, 6.63, 3.95], [1.33, 5.34, 6.18], [0.44, 7.93, 6.22], [-5.03, 7.9, 6.13], [-5.9, 10.51, 6.18], [-6.82, 13.05, 6.18], [0.42, 0.23, 6.22], [-0.51, 2.79, 6.24], [-1.39, 5.36, 6.2], [-2.29, 7.9, 6.19], [-3.18, 10.45, 6.12], [-4.13, 13.11, 6.08], [-6.85, 5.37, 6.16], [-7.77, 7.9, 6.15], [-0.48, 10.5, 6.26], [-3.22, 2.76, 6.32], [-4.09, 5.35, 6.16], [0.44, 4.11, 8.37], [-0.45, 6.62, 8.34], [-5.94, 6.61, 8.3], [-6.87, 9.15, 8.3], [-7.66, 11.72, 8.3], [1.32, 9.15, 8.41], [-1.38, 1.39, 8.52], [-2.3, 4.08, 8.45], [-3.23, 6.64, 8.38], [-4.19, 9.14, 8.3], [-3.99, 11.82, 8.24], [-7.72, 4.05, 8.34], [-8.68, 6.66, 8.36], [-1.51, 9.24, 8.34], [-5.03, 4.1, 8.31]]}, "notes_on_the_results": {"doubts": ["For the Mo vacancy, at the interface: in RPBE+D4, the program warns that its dispersion energy in the cell without the defect may not compare with other structures'.", "For the Mo vacancy, at the interface: in RPBE+D4, the program warns that its dispersion energy at its lowest form may not compare with other structures'.", "For the Mo vacancy, at the interface: in RPBE+D4, the program warns that its dispersion energy at its highest point along [-111] may not compare with other structures'.", "For the Mo vacancy, at the interface: in RPBE+D4, the program warns that its dispersion energy at its highest point along [1-12] may not compare with other structures'.", "For the Mo interstitial, at the interface: in RPBE+D4, the program warns that its dispersion energy in the cell without the defect may not compare with other structures'.", "For the Mo interstitial, at the interface: in RPBE+D4, the program warns that its dispersion energy at its lowest form may not compare with other structures'.", "For the Mo interstitial, at the interface: in RPBE+D4, the point that the search took for its top along [-111] lies under its lowest form or another point of that route, so no barrier is given, nor any value that this route might decide.", "For the Mo interstitial, at the interface: in RPBE+D4, the program warns that its dispersion energy at its highest point along [-111] may not compare with other structures'.", "For the Mo interstitial, at the interface: in RPBE+D4, the point that the search took for its top along [1-12] lies under its lowest form or another point of that route, so no barrier is given, nor any value that this route might decide.", "For the Mo interstitial, at the interface: in RPBE+D4, the program warns that its dispersion energy at its highest point along [1-12] may not compare with other structures'.", "For the Mo vacancy, in the perfect crystal: in RPBE+D4, the program warns that its dispersion energy at its highest point in any direction may not compare with other structures'."]}, "run_times": ["r²SCAN+rVV10 stresses of the perfect crystal, for its lattice, in the DFT code (1 atoms): 11 s on 16 vCPUs (AMD EPYC).", "search for forms and paths on the learned potential PET-MAD, 2 runs (183 to 185 atoms): 4,009 to 4,948 s each on 16 vCPUs (AMD EPYC).", "r²SCAN+rVV10 relaxations of forms, paths and saddles in the DFT code, 75 runs (127 to 185 atoms): 150 to 10,152 s each on 8 vCPUs (AMD EPYC, AMD EPYC 9755, Intel Xeon, Intel Xeon 6975P-C).", "search for forms and paths on the learned potential PET-MAD, 33 runs (127 to 185 atoms): 3 to 2,454 s each on 8 vCPUs (AMD EPYC, Intel Xeon).", "r²SCAN+rVV10 single point, with a search for lower electronic states, in the DFT code, 32 runs (129 to 185 atoms): 32 to 53 s each on one H100.", "rev-vdW-DF2 stresses of the perfect crystal, for its lattice, in the DFT code (1 atoms): 12 s on 16 vCPUs (AMD EPYC).", "rev-vdW-DF2 single point, with a search for lower electronic states, in the DFT code, 9 runs (129 to 185 atoms): 14 to 30 s each on one H100.", "RPBE+D4 stresses of the perfect crystal, for its lattice, in the DFT code (1 atoms): 9 s on 16 vCPUs (AMD EPYC).", "RPBE+D4 single point, with a search for lower electronic states, in the DFT code, 9 runs (129 to 185 atoms): 20 to 37 s each on one H100.", "r²SCAN+rVV10 single point, with a search for lower electronic states, in the DFT code, 4 runs (127 to 184 atoms): 28 to 31 s each on one H200.", "rev-vdW-DF2 single point, with a search for lower electronic states, in the DFT code, 4 runs (127 to 184 atoms): 13 to 19 s each on one H200.", "RPBE+D4 single point, with a search for lower electronic states, in the DFT code, 4 runs (127 to 184 atoms): 19 to 29 s each on one H200."]}